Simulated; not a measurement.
{"material": "P2₁/c LaTaO₄(100) on P2₁3 ZrOS(110)", "family": "junctions of semiconductors and insulators", "design": {"substrate": "ZrOS", "film": "LaTaO4", "fit": 1}, "method": "One abrupt interface between two stoichiometric slabs in vacuum, at 0 K, with the film strained to the substrate. Indices are on the axes of each space group's standard setting. Each crystal was relaxed beforehand in r²SCAN+rVV10 in VASP. The learned potential PET-MAD ranked its faces and endings, and with D3 chose the arrangement, and but for magnetic metals and some other magnets set the film's thinning and inner displacements and each slab's far face, which DFT holds as they are. r²SCAN+rVV10 in our DFT code (PAW, 480 eV, dipole correction) relaxed up to 6 Å on each side of the interface, and the same atoms of each slab alone, for up to three pairs of endings. The values are those of the pair with the highest work of separation less the cost of its two cuts, which is the potential's less what the bare slabs gain in DFT. Band edges are those of the unstrained bulk crystals in HSE06, plus any spin–orbit shift from r²SCAN in VASP, lined up by the atoms' potentials in each slab's middle, and followed to the interface along any field there.", "check_against_measurements": {"summary": "The valence offsets were compared with published measurements on 103 pairs, whatever face was measured, and the conduction offsets on 40, many of them derived from measured gaps. They were 0.91 and 0.93 eV off (root mean square). Half of the valence offsets were within 0.38 eV, but 19 missed by over 1 eV, and the worst by 3.9 eV. Sorted afterwards, those with a face that is said to be made neutral by a partly filled plane, or with a warning of a field, did no better than predicting no change, and those with a gap of over 6 eV were about 1.2 eV off. The work and the dipole are unchecked. About a fifth of the library was added after this comparison: most of its magnets, ordered alloys and semimetals, every crystal of over 24 atoms, and those with Pr, Nd or a noble gas.", "properties": {"valence offset": {"bar": "missed, with a mean error in a change of 0.92 eV, against a bar of 0.35 and 1.76 for predicting no change", "least_change_taken_as_resolved": "0.95 eV"}, "conduction offset": {"bar": "missed, with a mean error in a change of 0.70 eV, against a bar of 0.35 and 1.42 for predicting no change", "least_change_taken_as_resolved": "0.95 eV"}}}, "warnings": ["Nothing tests how far the two crystals would react in time, or whether this interface could be grown. Other faces, endings or oxygen contents can give very different values."], "substrate": {"formula": "ZrOS", "space_group": "P2_13", "lattice_lengths_A": [5.708, 5.708, 5.708], "face": "(110)", "cells_in_the_ending": 1, "outer_planes_before_relaxing": "S, ZrOS at 0.7 Å, ZrO at 1.3 Å, ZrO at 2.0 Å", "on_the_relaxed_bare_face": "each element's outermost atom lies at a depth of 0.0 Å for S, 0.8 Å for O and 1.0 Å for Zr", "hse06_gap_eV": 3.48, "r2scan_rvv10_gap_without_spin_orbit_coupling_eV": 2.82, "spin_orbit_coupling_included": true, "bare_ionisation_energy_eV": 7.02, "bare_electron_affinity_eV": 3.53}, "film": {"formula": "LaTaO4", "space_group": "P2_1/c", "lattice_lengths_A": [7.617, 5.561, 7.799], "face": "(100)", "cells_in_the_ending": 1, "outer_planes_before_relaxing": "La₂O₂, O₂ at 0.3 Å, Ta₂O₂ at 1.6 Å, O₂ at 2.5 Å", "on_the_relaxed_bare_face": "each element's outermost atom lies at a depth of 0.0 Å for O, 0.8 Å for La and 1.3 Å for Ta", "note": "The lattice lengths are the unstrained crystal's, and the bare levels the strained film's.", "hse06_gap_eV": 5.0, "r2scan_rvv10_gap_without_spin_orbit_coupling_eV": 3.98, "spin_orbit_coupling_included": true, "bare_ionisation_energy_eV": 7.69, "bare_electron_affinity_eV": 2.7}, "fit": "1 cell of LaTaO₄(100) on 1 of ZrOS(110), with [010] along [001], in 46.1 Å² and 132 atoms; the film is strained by +3.5% and +2.6% in the plane and −2.2% along its normal", "values": {"valence_offset_eV": -2.06, "conduction_offset_eV": -0.54, "work_of_separation_J_per_m2": 1.73, "shortest_distance_across_A": 2.21, "interface_dipole_eV": -1.38, "alignment": "staggered (type II), with the lower conduction edge in LaTaO₄ and the higher valence edge in ZrOS"}, "standard_errors": {}, "definitions": {"valence_offset_eV": "The film's valence edge less the substrate's.", "conduction_offset_eV": "The film's conduction edge less the substrate's.", "work_of_separation_J_per_m2": "The energy to part the interface into two relaxed slabs, with the film still strained.", "shortest_distance_across_A": "The shortest distance between an atom of the substrate and one of the film.", "interface_dipole_eV": "How far joining raises the film's levels against the substrate's, from where a common vacuum level puts them."}, "search": ["the learned potential PET-MAD, with D3's dispersion, relaxed 32 placings, and has a work of separation of 1.79 J/m² for this one", "ZrOS ends, before relaxing and in one cell of its face, in S, ZrOS at 0.7 Å, ZrO at 1.3 Å, ZrO at 2.0 Å", "LaTaO₄ ends, before relaxing and in one cell of its face, in La₂O₂, O₂ at 0.3 Å, Ta₂O₂ at 1.6 Å, O₂ at 2.5 Å"], "other_endings": [], "bonding": "shortest distance across 2.21 Å (O–Zr, the film's atom first); contacts within 1.17 times their covalent radii and 0.7 Å of both atoms' shortest: O–Zr 6.5 per nm² at 2.21–2.26 Å, La–O 4.3 per nm² at 2.30–3.15 Å, La–S 2.2 per nm² at 2.86 Å", "structure": {"cell_A": [[5.708, 0.0, 0.0], [0.0, 8.072, 0.0], [0.0, 0.0, 56.0]], "symbols": "S Zr O S Zr O O Zr Zr O S S S Zr O S Zr O O Zr Zr O S S S Zr O S Zr O O Zr Zr O S S S Zr O S Zr O O Zr Zr O S S S Zr O S Zr O O Zr Zr O S S O O La La O O Ta Ta O O O O O O O O Ta Ta O O La La O O O O La La O O Ta Ta O O O O O O O O Ta Ta O O La La O O O O La La O O Ta Ta O O O O O O O O Ta Ta O O La La O O", "substrate_atoms": 60, "positions_from_the_learned_potential_A": [[5.12, 6.31, 7.59], [4.73, 0.52, 8.6], [2.35, 5.16, 8.36], [0.27, 2.59, 8.08], [3.85, 4.04, 8.92], [3.21, 1.99, 8.9], [0.64, 8.05, 9.63], [1.07, 5.97, 9.63], [1.82, 1.51, 10.33], [5.17, 4.8, 10.29], [3.31, 7.42, 10.38], [2.39, 4.02, 11.03], [5.21, 2.03, 11.63], [4.7, 4.63, 12.34], [2.31, 1.27, 12.35], [0.48, 6.72, 12.34], [3.88, 0.0, 12.92], [3.39, 6.05, 13.11], [0.54, 4.04, 13.6], [1.02, 2.02, 13.79], [1.83, 5.48, 14.36], [5.17, 0.76, 14.36], [3.33, 3.37, 14.36], [2.38, 0.0, 15.03], [5.24, 6.05, 15.71], [4.69, 0.57, 16.38], [2.31, 5.29, 16.38], [0.47, 2.69, 16.38], [3.88, 4.04, 16.95], [3.39, 2.02, 17.14], [0.54, 0.0, 17.63], [1.02, 6.05, 17.83], [1.83, 1.45, 18.4], [5.17, 4.8, 18.4], [3.33, 7.4, 18.4], [2.38, 4.04, 19.07], [5.24, 2.02, 19.75], [4.69, 4.61, 20.42], [2.31, 1.25, 20.42], [0.47, 6.72, 20.42], [3.88, 0.0, 20.99], [3.39, 6.05, 21.18], [0.54, 4.04, 21.67], [1.02, 2.01, 21.86], [1.82, 5.5, 22.41], [5.17, 0.76, 22.43], [3.33, 3.36, 22.4], [2.38, 0.01, 23.12], [5.24, 6.09, 23.78], [4.73, 0.53, 24.46], [2.27, 5.3, 24.41], [0.55, 2.59, 24.46], [3.84, 4.04, 24.92], [3.52, 2.0, 25.26], [0.39, 0.02, 26.05], [0.98, 6.0, 25.94], [1.92, 1.45, 26.48], [5.15, 4.67, 26.36], [3.23, 7.34, 26.36], [2.29, 4.0, 26.95], [3.41, 2.77, 48.41], [0.37, 6.81, 48.41], [1.88, 1.11, 47.61], [1.9, 5.15, 47.62], [0.6, 3.16, 48.05], [3.18, 7.2, 48.05], [4.69, 3.07, 47.07], [4.8, 7.11, 47.07], [4.36, 4.99, 46.98], [5.13, 0.95, 46.98], [0.85, 6.6, 45.95], [2.93, 2.57, 45.95], [0.08, 3.21, 45.32], [3.7, 7.25, 45.32], [2.32, 4.82, 44.43], [1.45, 0.78, 44.43], [2.01, 6.71, 44.38], [1.77, 2.67, 44.38], [0.52, 6.62, 43.15], [3.25, 2.58, 43.14], [4.82, 0.66, 43.13], [4.66, 4.69, 43.13], [3.21, 6.9, 42.79], [0.56, 2.87, 42.79], [3.42, 4.58, 41.14], [0.36, 0.55, 41.15], [1.81, 2.76, 40.81], [1.97, 6.8, 40.81], [0.4, 4.87, 40.79], [3.37, 0.83, 40.79], [4.64, 4.8, 39.56], [4.85, 0.76, 39.57], [4.28, 6.66, 39.55], [5.2, 2.62, 39.56], [0.89, 0.1, 38.7], [2.88, 4.15, 38.7], [0.03, 4.87, 37.94], [3.75, 0.84, 37.94], [2.35, 6.39, 37.09], [1.43, 2.36, 37.09], [1.99, 0.19, 37.08], [1.78, 4.22, 37.08], [0.52, 0.11, 35.85], [3.25, 4.14, 35.84], [4.82, 2.22, 35.83], [4.66, 6.25, 35.83], [3.21, 0.39, 35.49], [0.56, 4.43, 35.49], [3.42, 6.14, 33.84], [0.36, 2.11, 33.85], [1.81, 4.32, 33.51], [1.97, 0.29, 33.51], [0.4, 6.43, 33.49], [3.37, 2.39, 33.49], [4.64, 6.36, 32.26], [4.84, 2.33, 32.27], [4.3, 0.17, 32.26], [5.16, 4.19, 32.27], [0.81, 1.69, 31.29], [2.8, 5.76, 31.52], [0.07, 6.43, 30.69], [3.72, 2.43, 30.64], [2.33, 8.0, 29.89], [1.43, 3.95, 29.81], [2.05, 1.77, 29.77], [1.88, 5.79, 29.78], [0.68, 1.69, 28.34], [3.58, 5.75, 28.98], [4.91, 3.84, 28.48], [4.75, 7.83, 28.72], [3.31, 1.74, 28.19], [0.75, 6.21, 28.17]], "relaxed_positions_A": [[5.12, 6.31, 7.59], [4.73, 0.52, 8.6], [2.35, 5.16, 8.36], [0.27, 2.59, 8.08], [3.85, 4.04, 8.92], [3.21, 1.99, 8.9], [0.64, 8.05, 9.63], [1.07, 5.97, 9.63], [1.82, 1.51, 10.33], [5.17, 4.8, 10.29], [3.31, 7.42, 10.38], [2.39, 4.02, 11.03], [5.21, 2.03, 11.63], [4.7, 4.63, 12.34], [2.31, 1.27, 12.35], [0.48, 6.72, 12.34], [3.88, 0.0, 12.92], [3.39, 6.05, 13.11], [0.54, 4.04, 13.6], [1.02, 2.02, 13.79], [1.83, 5.48, 14.36], [5.17, 0.76, 14.36], [3.33, 3.37, 14.36], [2.38, 0.0, 15.03], [5.24, 6.05, 15.71], [4.69, 0.57, 16.38], [2.31, 5.29, 16.38], [0.47, 2.69, 16.38], [3.88, 4.04, 16.95], [3.39, 2.02, 17.14], [0.54, 0.0, 17.63], [1.02, 6.05, 17.83], [1.83, 1.45, 18.4], [5.17, 4.8, 18.4], [3.33, 7.4, 18.4], [2.38, 4.04, 19.07], [5.24, 2.02, 19.75], [4.69, 4.61, 20.42], [2.31, 1.25, 20.42], [0.47, 6.72, 20.42], [3.88, 0.0, 20.99], [3.39, 6.05, 21.18], [0.54, 4.04, 21.67], [1.02, 2.01, 21.86], [1.82, 5.49, 22.42], [5.17, 0.76, 22.43], [3.33, 3.36, 22.41], [2.38, 0.01, 23.12], [5.24, 6.08, 23.79], [4.74, 0.53, 24.47], [2.27, 5.3, 24.41], [0.55, 2.6, 24.46], [3.85, 4.04, 24.93], [3.52, 1.99, 25.25], [0.43, 0.01, 26.0], [0.99, 6.0, 25.96], [1.95, 1.44, 26.5], [5.16, 4.66, 26.37], [3.27, 7.32, 26.4], [2.31, 3.99, 26.96], [3.4, 2.76, 48.44], [0.36, 6.8, 48.44], [1.87, 1.1, 47.64], [1.89, 5.13, 47.65], [0.59, 3.15, 48.08], [3.17, 7.19, 48.08], [4.68, 3.06, 47.1], [4.79, 7.1, 47.1], [4.35, 4.98, 47.01], [5.12, 0.94, 47.01], [0.84, 6.59, 45.98], [2.92, 2.56, 45.98], [0.07, 3.2, 45.35], [3.69, 7.23, 45.35], [2.31, 4.81, 44.46], [1.44, 0.77, 44.46], [2.0, 6.7, 44.41], [1.76, 2.66, 44.41], [0.51, 6.61, 43.18], [3.24, 2.57, 43.17], [4.81, 0.64, 43.16], [4.65, 4.68, 43.16], [3.2, 6.89, 42.82], [0.55, 2.86, 42.82], [3.41, 4.57, 41.17], [0.35, 0.54, 41.18], [1.8, 2.75, 40.84], [1.96, 6.79, 40.84], [0.39, 4.86, 40.82], [3.36, 0.82, 40.82], [4.63, 4.79, 39.59], [4.84, 0.75, 39.6], [4.27, 6.65, 39.58], [5.19, 2.61, 39.59], [0.88, 0.09, 38.73], [2.87, 4.13, 38.73], [0.02, 4.86, 37.97], [3.74, 0.83, 37.97], [2.34, 6.38, 37.12], [1.42, 2.35, 37.12], [1.98, 0.18, 37.11], [1.77, 4.21, 37.11], [0.51, 0.1, 35.88], [3.24, 4.13, 35.87], [4.81, 2.21, 35.86], [4.65, 6.24, 35.86], [3.2, 0.38, 35.53], [0.55, 4.42, 35.52], [3.41, 6.13, 33.87], [0.35, 2.1, 33.88], [1.8, 4.31, 33.54], [1.96, 0.28, 33.54], [0.39, 6.42, 33.53], [3.36, 2.38, 33.52], [4.62, 6.33, 32.3], [4.83, 2.31, 32.3], [4.3, 0.15, 32.27], [5.14, 4.18, 32.3], [0.82, 1.69, 31.33], [2.79, 5.75, 31.54], [0.06, 6.41, 30.71], [3.74, 2.39, 30.65], [2.31, 7.98, 29.92], [1.44, 3.93, 29.83], [2.04, 1.78, 29.8], [1.86, 5.8, 29.81], [0.69, 1.67, 28.36], [3.57, 5.74, 29.02], [4.89, 3.84, 28.5], [4.73, 7.83, 28.81], [3.31, 1.73, 28.22], [0.76, 6.21, 28.19]], "largest_force_eV_per_A": 0.015}, "notes_on_the_results": {"warnings": ["In the slab of LaTaO₄, the elements' potentials have shifted from the bulk's by amounts that differ by 0.50 eV, and their mean places its edges."]}, "run_times": ["structure search with the learned potential PET-MAD and D3 (132 atoms): 228 s on 16 vCPUs (Intel Xeon).", "r²SCAN+rVV10 potentials and edges of a bulk crystal in our DFT code, 2 runs (12 to 24 atoms): 5 to 8 s each on 16 vCPUs (AMD EPYC).", "HSE06 band edges of a bulk crystal in our DFT code (12 atoms): 12 s on 16 vCPUs (AMD EPYC).", "HSE06 band edges of a bulk crystal in our DFT code (24 atoms): 14 s on 60 vCPUs (AMD EPYC).", "r²SCAN+rVV10 relaxation of a slab in our DFT code, 3 runs (60 to 132 atoms): 42 to 352 s each on 16 vCPUs (AMD EPYC).", "r²SCAN+rVV10 single point of a slab in our DFT code, 3 runs (60 to 132 atoms): 26 to 199 s each on 16 vCPUs (AMD EPYC)."]}